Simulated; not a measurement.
{"series": "Ni clusters on TiN(111), with a full layer of F in the places of the next N", "what_changes": "the number of atoms", "about": "These values are gathered from the members' own records, and the series may have further members that aren't given here. A pair of members is compared in the methods that have both. The methods disagree on it if two put it in opposite orders, each by more than any stated margin, and it's otherwise too close to tell if one is within that margin. Signs are counted likewise. A percentage is null where the mean size is within the margin. Agreement between methods doesn't show that they're right.", "quantities": [{"quantity": "heaped less flat, for the whole cluster (positive if flat is lower), in eV", "methods_and_checks": ["Slab DFT in our DFT code, on the lowest flat and heaped clusters that a search with learned potentials and DFT found. Each semilocal method relaxed those, and any hybrid's or VASP's values are single points. A positive binding is a gain. One that breaks or much stretches a bond of the slab counts as reacted, and is used only where no other was found, or where most clusters react. A cluster is heaped if an atom sits on top of others, or stands over 1.2 Å above one and clearly further from the slab, so an upright one counts. Any other is called flat, and can be tilted, puckered or even three-dimensional. Either may be a saddle. This method missed our own marks against measurements. In r²SCAN+rVV10, dimers' binding on metals had a median error of 47% (0.09 eV; always guessing the measured median gives 34%), too strong in 6 of 14, with the right sign in 10 of 11 changes over 0.1 eV. Lone atoms' binding, nearly all on metals, had a median error of 26% (0.53 eV; always guessing the measured median gives 15%), too strong in 21 of 26, with the right sign in 48 of 62 changes over 0.1 eV. Whether the flat cluster of six is the lower gave the observed wetting in 50 of 59 pairs, and wrongly said 'wets' in 9 and 'does not wet' in 0, while guessing that metals alone are wetted gets 50. No nitride, silica or passivated face was among these. The search can miss a form's lowest cluster, and the slab, its mesh or a sheet's cell can be too small. A search of twice the effort from another seed, on 25 random pairs whose surface mostly stays intact, ended over 0.1 eV lower for 8 of 129 structures and as much higher for 1 (by at most 1.2 eV, or 11% of that one's binding against free atoms). It found 6 forms that the first hadn't, and missed 3. With a denser mesh (and a metal one layer thicker) or a wider sheet, the binding per atom of 12 clusters of four against free atoms moved by at most 0.09 eV (2%). Heaped less flat moved by at most 0.11 eV (10% of its mean size), but for one case whose new search missed the lowest heap, by 2.0 eV."], "members": [{"member": "2 atoms", "note": "A reacted structure lies 2.1 eV lower in r²SCAN+rVV10. Its own record lists doubts.", "r²SCAN+rVV10": -0.08, "RPBE": -0.1}, {"member": "3 atoms", "note": "A reacted structure lies 2.8 eV lower in r²SCAN+rVV10. Its own record lists doubts.", "r²SCAN+rVV10": -0.02, "RPBE": -0.28}, {"member": "4 atoms", "note": "Its flat form's atoms differ in height by 1.0 Å, so that form isn't a level layer. A reacted structure lies 2.0 eV lower in r²SCAN+rVV10. Its own record lists doubts.", "r²SCAN+rVV10": -0.75}, {"member": "5 atoms", "note": "Its flat form's atoms differ in height by 1.0 Å, so that form isn't a level layer. A reacted structure lies 1.8 eV lower in r²SCAN+rVV10. Its own record lists doubts.", "r²SCAN+rVV10": -0.69}, {"member": "6 atoms", "note": "Its flat form's atoms differ in height by 1.2 Å, so that form isn't a level layer. A reacted structure lies 1.2 eV lower in r²SCAN+rVV10. Its own record lists doubts.", "r²SCAN+rVV10": -1.07, "RPBE": -0.85}], "agreement": {"margin": 0.05, "RPBE against r²SCAN+rVV10": {"on_each_member's_sign": {"agree": 2, "disagree": 0, "too_close_to_tell": 1}, "on_each_pair's_order": {"agree": 2, "disagree": 1}, "mean_difference": -0.02, "mean_absolute_difference_as_percent_of_the_mean_size": 42.7, "mean_absolute_difference_in_changes_between_members_as_percent_of_their_mean_size": 45.7}}}, {"quantity": "binding of the last atom, against a lone adatom, in eV", "methods_and_checks": ["Slab DFT in our DFT code, on the lowest flat and heaped clusters that a search with learned potentials and DFT found. Each semilocal method relaxed those, and any hybrid's or VASP's values are single points. A positive binding is a gain. One that breaks or much stretches a bond of the slab counts as reacted, and is used only where no other was found, or where most clusters react. A cluster is heaped if an atom sits on top of others, or stands over 1.2 Å above one and clearly further from the slab, so an upright one counts. Any other is called flat, and can be tilted, puckered or even three-dimensional. Either may be a saddle. This method missed our own marks against measurements. In r²SCAN+rVV10, dimers' binding on metals had a median error of 47% (0.09 eV; always guessing the measured median gives 34%), too strong in 6 of 14, with the right sign in 10 of 11 changes over 0.1 eV. Lone atoms' binding, nearly all on metals, had a median error of 26% (0.53 eV; always guessing the measured median gives 15%), too strong in 21 of 26, with the right sign in 48 of 62 changes over 0.1 eV. Whether the flat cluster of six is the lower gave the observed wetting in 50 of 59 pairs, and wrongly said 'wets' in 9 and 'does not wet' in 0, while guessing that metals alone are wetted gets 50. No nitride, silica or passivated face was among these. The search can miss a form's lowest cluster, and the slab, its mesh or a sheet's cell can be too small. A search of twice the effort from another seed, on 25 random pairs whose surface mostly stays intact, ended over 0.1 eV lower for 8 of 129 structures and as much higher for 1 (by at most 1.2 eV, or 11% of that one's binding against free atoms). It found 6 forms that the first hadn't, and missed 3. With a denser mesh (and a metal one layer thicker) or a wider sheet, the binding per atom of 12 clusters of four against free atoms moved by at most 0.09 eV (2%). Heaped less flat moved by at most 0.11 eV (10% of its mean size), but for one case whose new search missed the lowest heap, by 2.0 eV."], "members": [{"member": "2 atoms", "note": "A reacted structure lies 2.1 eV lower in r²SCAN+rVV10. Its own record lists doubts.", "r²SCAN+rVV10": 0.37, "RPBE": 0.97}, {"member": "3 atoms", "note": "A reacted structure lies 2.8 eV lower in r²SCAN+rVV10. Its own record lists doubts.", "r²SCAN+rVV10": 1.63, "RPBE": 1.61}, {"member": "4 atoms", "note": "Its flat form's atoms differ in height by 1.0 Å, so that form isn't a level layer. A reacted structure lies 2.0 eV lower in r²SCAN+rVV10. Its own record lists doubts.", "r²SCAN+rVV10": 2.2, "RPBE": 1.97}, {"member": "5 atoms", "note": "Its flat form's atoms differ in height by 1.0 Å, so that form isn't a level layer. A reacted structure lies 1.8 eV lower in r²SCAN+rVV10. Its own record lists doubts.", "r²SCAN+rVV10": 1.67, "RPBE": 1.71}, {"member": "6 atoms", "note": "Its flat form's atoms differ in height by 1.2 Å, so that form isn't a level layer. A reacted structure lies 1.2 eV lower in r²SCAN+rVV10. Its own record lists doubts.", "r²SCAN+rVV10": 2.33, "RPBE": 2.39}], "agreement": {"margin": 0.05, "RPBE against r²SCAN+rVV10": {"on_each_member's_sign": {"agree": 5, "disagree": 0}, "on_each_pair's_order": {"agree": 9, "disagree": 0, "too_close_to_tell": 1}, "mean_difference": 0.09, "mean_absolute_difference_as_percent_of_the_mean_size": 11.6, "mean_absolute_difference_in_changes_between_members_as_percent_of_their_mean_size": 38.8}}}, {"quantity": "energy per atom over the bulk metal, in eV", "methods_and_checks": ["Slab DFT in our DFT code, on the lowest flat and heaped clusters that a search with learned potentials and DFT found. Each semilocal method relaxed those, and any hybrid's or VASP's values are single points. A positive binding is a gain. One that breaks or much stretches a bond of the slab counts as reacted, and is used only where no other was found, or where most clusters react. A cluster is heaped if an atom sits on top of others, or stands over 1.2 Å above one and clearly further from the slab, so an upright one counts. Any other is called flat, and can be tilted, puckered or even three-dimensional. Either may be a saddle. This method missed our own marks against measurements. In r²SCAN+rVV10, dimers' binding on metals had a median error of 47% (0.09 eV; always guessing the measured median gives 34%), too strong in 6 of 14, with the right sign in 10 of 11 changes over 0.1 eV. Lone atoms' binding, nearly all on metals, had a median error of 26% (0.53 eV; always guessing the measured median gives 15%), too strong in 21 of 26, with the right sign in 48 of 62 changes over 0.1 eV. Whether the flat cluster of six is the lower gave the observed wetting in 50 of 59 pairs, and wrongly said 'wets' in 9 and 'does not wet' in 0, while guessing that metals alone are wetted gets 50. No nitride, silica or passivated face was among these. The search can miss a form's lowest cluster, and the slab, its mesh or a sheet's cell can be too small. A search of twice the effort from another seed, on 25 random pairs whose surface mostly stays intact, ended over 0.1 eV lower for 8 of 129 structures and as much higher for 1 (by at most 1.2 eV, or 11% of that one's binding against free atoms). It found 6 forms that the first hadn't, and missed 3. With a denser mesh (and a metal one layer thicker) or a wider sheet, the binding per atom of 12 clusters of four against free atoms moved by at most 0.09 eV (2%). Heaped less flat moved by at most 0.11 eV (10% of its mean size), but for one case whose new search missed the lowest heap, by 2.0 eV."], "members": [{"member": "2 atoms", "note": "A reacted structure lies 2.1 eV lower in r²SCAN+rVV10. Its own record lists doubts.", "r²SCAN+rVV10": 3.44, "RPBE": 2.83}, {"member": "3 atoms", "note": "A reacted structure lies 2.8 eV lower in r²SCAN+rVV10. Its own record lists doubts.", "r²SCAN+rVV10": 2.96, "RPBE": 2.46}, {"member": "4 atoms", "note": "Its flat form's atoms differ in height by 1.0 Å, so that form isn't a level layer. A reacted structure lies 2.0 eV lower in r²SCAN+rVV10. Its own record lists doubts.", "r²SCAN+rVV10": 2.57, "RPBE": 2.18}, {"member": "5 atoms", "note": "Its flat form's atoms differ in height by 1.0 Å, so that form isn't a level layer. A reacted structure lies 1.8 eV lower in r²SCAN+rVV10. Its own record lists doubts.", "r²SCAN+rVV10": 2.45, "RPBE": 2.06}, {"member": "6 atoms", "note": "Its flat form's atoms differ in height by 1.2 Å, so that form isn't a level layer. A reacted structure lies 1.2 eV lower in r²SCAN+rVV10. Its own record lists doubts.", "r²SCAN+rVV10": 2.26, "RPBE": 1.87}], "agreement": {"margin": 0.04, "RPBE against r²SCAN+rVV10": {"on_each_member's_sign": {"agree": 5, "disagree": 0}, "on_each_pair's_order": {"agree": 10, "disagree": 0}, "mean_difference": -0.456, "mean_absolute_difference_as_percent_of_the_mean_size": 16.7, "mean_absolute_difference_in_changes_between_members_as_percent_of_their_mean_size": 19.2}}}]}